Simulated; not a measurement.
{"formula": "ScZrNi", "space_group": "Pnma", "property": "Bader charges", "method": {"name": "r²SCAN, with Bader's analysis of the density", "program": "our DFT code", "known_error": "In our tests on over 100 crystals, our DFT code's and VASP's mean charges of an element differed by 0.01 e in the median, and by about 0.3 e at most, in perchlorates, where our DFT code's match a calculation with all the electrons."}, "notes": ["A Bader charge is not an oxidation state: in a salt it's usually smaller, and in an alloy it also counts how the atoms share the space.", "Our own script averages the atoms' charges, and gives any maximum of the density on a bond between two like atoms of a non-metal or metalloid to those atoms.", "Electrons between the atoms, as in an electride, count as an atom's unless the density has a maximum there."], "structure": {"cell": {"a": 6.459, "b": 4.546, "c": 7.69}, "sites": [["Sc", "4c", 0.0167, 0.25, 0.1752], ["Zr", "4c", 0.1489, 0.25, 0.5893], ["Ni", "4c", 0.2602, 0.25, 0.9146]], "relaxed_in": "r²SCAN", "starting_structure": "a guess, made by putting other elements into another crystal's structure, and relaxing or resizing it with learned potentials"}, "values": {"mean_charges_e": {"Sc": 1.39, "Zr": 1.04, "Ni": -2.43}, "mean_basin_volumes_Å3": {"Sc": 12.6, "Zr": 17.5, "Ni": 26.4}}, "ground_state": {"method": "r²SCAN", "program": "our DFT code", "energy_above_hull_meV_per_atom": 0, "magnetic_order": "none"}, "run_times": {"this_property": ["Our DFT code, r²SCAN single point with Bader charges (12 atoms, 400 k-points): 16 s on 16 vCPUs (AMD EPYC)."]}}